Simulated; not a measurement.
{"reaction": "Ir(acac)(cod) + H → Ir(CH3C(O)CHC(CH2)O)(cod) + H2", "what": "Abstraction in the gas: H takes H from C.", "abbreviations": {"acac": "acetylacetonate, C5H7O2", "cod": "1,5-cyclooctadiene, C8H12"}, "about": "One reaction of two uncharged molecules in the gas. The first is a precursor for atomic layer or chemical vapour deposition, a fragment of one or the product of its earlier exchanges, and the other a co-reactant, etchant, by-product or radical that it may meet. Such reactions run where doses overlap, and are only analogues of those on a surface. The reaction was listed by rule, so the same pair may react faster in another way, and its molecules may never have been made. Each is taken as a monomer, though some, such as BH3 and many of Al's, dimerise. Formulas show which atoms are joined, and no multiple bonds.", "method": {"program": "PySCF 2.15.1, in Gaussian basis sets with density fitting. Elements beyond Kr have scalar-relativistic core potentials, and lighter ones no relativity.", "search": "The learned potential OrbMol-v2 searched each molecule's shapes, conformers and spins. It sought the path from random guesses with the bonds half made, and by drawing the free molecules together, and followed each saddle down on both sides. Isomers of one complex are taken to interconvert freely.", "structures": "The lowest few forms of each molecule and the lowest path's saddles were relaxed in ωB97X-D3(BJ), in def2-TZVP with def2-SVP on C and H. So were that path's intermediates, and the reactants' complex and the deepest one where the potential binds them by over 34 kJ/mol, in one whole spin. That functional also gave the harmonic vibrations (by finite differences), the dipoles, the Mayer bond orders and the Hirshfeld charges, whose free atoms are spherical, spin-restricted Hartree–Fock ones.", "energies": "Single points on those structures in def2-TZVPD, with no counterpoise correction. ωB97M-V is the main method, and each molecule has the spin that is lowest in it. Open shells are unrestricted, and so is a singlet saddle, pair's complex or molecule with a partly filled d shell, where ωB97X-D3(BJ) finds that lower. Those states were tested for stability only in that functional, from which the others start. The d⁰ molecules of Cr, Ru and Os were tested too, unless a doubt says otherwise, but are taken as open shells only where all four functionals prefer that by 8 kJ/mol or more, since exact exchange favours it. Other singlet molecules are restricted and untested. r²SCAN has no exact exchange, and usually puts barriers too low. Spin–orbit coupling is left out, but for the levels of free O, OH and halogen atoms, which are from separate first-order PBE0 runs in our DFT code.", "thermal_terms": "Ideal gases at 1 bar, of rigid rotors with unscaled harmonic vibrations, each in one conformer. The entropy of modes under about 100 cm⁻¹ is damped by Grimme's formula. All the methods share these terms.", "rates": "Transition-state theory from the free reactants over each saddle, with Eckart's tunnelling. That is in series with their meeting, as hard spheres 5 Å across, and with the products' parting, by detailed balance with such a meeting (or for a single product, with its falling apart at kT/h). They're forward rates, in the limit of high pressure, with any complex in a steady state. An error of 10 kJ/mol changes one eightfold at 300 °C. The shared entropies' error can be tenfold too, and isn't in the spread."}, "known_errors": ["Against measurements on small molecules, ωB97M-V missed three of our five marks. Its reaction enthalpies are off by 7 kJ/mol on average (8%) in 27 cases with no transition metal, which passed, and by 20 (24%) in 14 with one, which missed. Its 16 rates of abstraction are off threefold on average, which passed. Its 12 other rates are off twentyfold, and their changes between like cases by 106%, which missed. The worst are its only two of transition metals: Ti(NMe2)4 with NH3 is ten million times too slow, for no known reason, and Fe(CO)4 with H2, which changes spin, 20,000 times too fast. Its 20 activation energies are off by 7 kJ/mol (42%), which missed. In that order CCSD(T), which lacks that Ti case, is off by 6%, 16%, elevenfold, eightfold and 21%. Four more cases have no calculated rate. Nearly all the rates are of silanes and germanes, and none is of Mo, W, Ru, Rh or Ir, nor of an exchange between centres, a silylation, an addition to an oxo or a transfer of O.", "In 47 random cases with a rate, most of them small, a separate search from other random starts gave one over ten times higher in 1 (2%), by 300,000 times, and over ten times lower in 2.", "DFT refines only the potential's lowest saddle for a stage, unless that fails. "], "molecules": {"Ir(acac)(cod)": {"spin": "singlet", "reacting_bonds": ["C–H 1.10 Å, order 0.95"], "charges_e": ["Ir +0.20", "C -0.11"], "dipole_D": 1.87, "symmetry_number": 2}, "H": {"spin": "doublet", "dipole_D": 0.0, "symmetry_number": 1}, "Ir(CH3C(O)CHC(CH2)O)(cod)": {"spin": "doublet", "charges_e": ["Ir +0.20"], "dipole_D": 2.24, "symmetry_number": 1}, "H2": {"spin": "singlet", "reacting_bonds": ["H–H 0.76 Å, order 1.00"], "dipole_D": 0.0, "symmetry_number": 2}}, "reaction_enthalpy_at_298_K_kJ_mol": {"ωB97M-V": -36.5, "PW6B95-D3(BJ)": -45.1, "PBE0-D3(BJ)": -37.1, "r²SCAN-D4": -59.1, "range": "22.6 kJ/mol, 51% of their mean size", "signs": "agree"}, "of_which_zero_point_kJ_mol": -8.5, "reaction_entropy_at_298_K_J_mol_K": 18.2, "ωB97M-V_reaction_free_energy_at_1_bar_kJ_mol": {"100 °C": -43.5, "200 °C": -45.9, "300 °C": -48.5, "400 °C": -51.1}, "paths": [{"whole_spin": "doublet", "tries": 224, "path": "The lowest found. A lower one may exist.", "stages": [{"saddle_between": "the reactants' complex and the products' complex, by descents on the potential, whose saddle is like this one", "imaginary_mode_cm-1": "1498i", "enthalpy_over_the_free_reactants_at_298_K_kJ_mol": {"ωB97M-V": 29.4, "PW6B95-D3(BJ)": 18.4, "PBE0-D3(BJ)": 14.4, "r²SCAN-D4": -3.6, "range": "33.0 kJ/mol, 201% of their mean size", "signs": "differ"}, "of_which_zero_point_kJ_mol": -6.6, "entropy_at_298_K_J_mol_K": -94.6, "parting": ["C–H 1.32 Å, order 0.51"], "forming": ["H–H 0.97 Å, order 0.48"], "charge_on_the_first_reactants_atoms_e": 0.0, "spin_on_them": 0.54, "structure_Å": "Ir 0.00 0.00 0.00; C -4.23 0.63 0.65; H -4.11 1.21 1.57; H -5.09 0.91 0.03; H -4.58 -0.55 1.13; C -2.95 0.38 -0.07; O -1.91 0.37 0.67; C -3.00 0.14 -1.46; H -3.98 0.19 -1.93; C -1.91 -0.15 -2.29; C -2.14 -0.37 -3.76; H -1.55 0.36 -4.33; H -1.77 -1.37 -4.03; H -3.20 -0.29 -4.04; O -0.69 -0.24 -1.92; C 0.52 -0.52 1.95; H -0.40 -0.73 2.51; C 0.83 0.85 1.73; H 0.12 1.58 2.14; C 2.25 1.36 1.53; H 2.35 2.36 1.99; H 2.96 0.71 2.08; C 2.62 1.44 0.04; H 3.71 1.35 -0.10; H 2.33 2.43 -0.35; C 1.88 0.40 -0.79; H 1.77 0.66 -1.85; C 1.79 -0.98 -0.46; H 1.61 -1.66 -1.30; C 2.48 -1.60 0.75; H 3.40 -1.04 0.99; H 2.81 -2.62 0.50; C 1.54 -1.65 1.97; H 0.97 -2.60 1.95; H 2.11 -1.65 2.91; H -4.85 -1.40 1.49"}], "lowest_complexes_found": [{"what": "the reactants' complex", "enthalpy_over_the_free_reactants_at_298_K_kJ_mol": {"ωB97M-V": -130.2, "PW6B95-D3(BJ)": -121.3, "PBE0-D3(BJ)": -125.5, "r²SCAN-D4": -137.6, "range": "16.3 kJ/mol, 13% of their mean size", "signs": "agree"}, "entropy_at_298_K_J_mol_K": -99.3, "parting": ["C–H 1.10 Å, order 0.95"], "forming": ["H–H 4.44 Å, order 0.00"], "other_bonds_between_the_two": ["Ir–H 1.64 Å, order 0.85"], "charge_on_the_first_reactants_atoms_e": 0.07, "spin_on_them": 0.84}]}], "rates": {"°C": [100, 200, 300, 400], "log10_rate_constant_cm3_per_molecule_and_s": {"ωB97M-V": [-14.8, -14.0, -13.4, -13.0], "PW6B95-D3(BJ)": [-13.3, -12.8, -12.4, -12.1], "PBE0-D3(BJ)": [-12.8, -12.4, -12.1, -11.8], "r²SCAN-D4": [-10.9, -10.8, -10.7, -10.7], "range": [3.9, 3.2, 2.7, 2.3]}, "ωB97M-V_log10_chance_per_collision": [-6.1, -5.4, -4.8, -4.4], "ωB97M-V_limited_at_300_°C_by": "a saddle", "ωB97M-V_tunnelling_factor_at_the_highest_saddle": [4.7, 2.6, 1.9, 1.6]}, "run_times": ["search over shapes, conformers and spins, with the learned potential OrbMol-v2, 2 runs (34 to 35 atoms): 185 to 187 s each on 16 vCPUs (AMD EPYC).", "ωB97X-D3(BJ) relaxations and vibrations, and single points in four functionals, in PySCF, 2 runs (34 to 35 atoms): 6,619 to 8,096 s each on 16 vCPUs (AMD EPYC).", "ωB97X-D3(BJ) relaxations and vibrations, and single points in four functionals, in PySCF, 2 runs (1 to 2 atoms): 3 to 8 s each on 4 vCPUs (AMD EPYC).", "search over shapes, conformers and spins, with the learned potential OrbMol-v2 (2 atoms): 12 s on 4 vCPUs (Intel Xeon).", "search for a reaction's path, with the learned potential OrbMol-v2, 2 runs (36 atoms): 1,314 to 1,473 s each on 16 vCPUs (AMD EPYC).", "ωB97X-D3(BJ) saddle search and vibrations, and single points in four functionals, in PySCF (36 atoms): 12,651 s on 16 vCPUs (Intel Xeon).", "ωB97X-D3(BJ) relaxation of a complex, its vibrations, and single points in four functionals, in PySCF (36 atoms): 12,108 s on 16 vCPUs (AMD EPYC)."]}